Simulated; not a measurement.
{"title": "Diffusion of Cr through ordered TiTaN₂, as an interstitial", "series": ["Cr in conducting nitrides, between the sites", "Guests in ordered TiTaN₂, between the sites"], "method": "Plane-wave PAW DFT in our DFT code, in a neutral periodic cell of the ideal crystal, of fixed size, at 0 K, with no zero-point energy or spin–orbit coupling. The learned potential PET-OMat-S 1.0 proposed starting structures, and gives none of the values. r²SCAN relaxed them with quicker settings: a 2×2×2 k-mesh, a smearing of 0.2 eV, coarser grids, larger cores for a host's late metals, and plane waves that fade out around 390 eV. r²SCAN's energies are single points at those structures, on a 6×6×6 mesh (interpolated from a coarser one) with that cutoff at 510 eV and a search for lower electronic and magnetic states, and are extrapolated from a smearing of 0.1 eV to none. PBEsol, RPBE and optB86b-vdW gave single points on the coarse mesh, with spin only where r²SCAN has moments and with those structures stretched to each one's own lattice, and take r²SCAN's correction for the mesh. Tantalum has 13 valence electrons.", "search": "The potential found 14 forms and tried 56 paths between them. r²SCAN then made 10 relaxations, screened the saddles that could matter by single points, and made 4 climbing-image elastic bands, from bent starts. No saddle's vibrations were calculated. The search lets the guest push out a host atom that stays near, but adds no other defect to the ideal crystal. This is diffusion through the perfect lattice, while in a real film grain boundaries are often much faster.", "definitions": "The migration barrier is the highest saddle of the lowest path found on which the guest can travel without end, over the defect's lowest form. The highest saddle over the guest's own element is the solution energy plus the barrier. The guest comes from body-centred cubic Cr, begun antiferromagnetic, whose atoms' moments, in μB, are 2.5 in r²SCAN, 0.0 in PBEsol, 1.4 in RPBE and 0.8 in optB86b-vdW. A relaxation volume is by how much the defect would swell the crystal at a fixed shape (which the bulk modulus also assumes), and directions are on the conventional cell's three axes.", "known_errors": "Interstitials' barriers in compounds haven't been checked against measurements. In tests, a final mesh 1.6 times as dense moved 9 barriers by 0.01 eV on average (0.4% of their size, and 0.03 eV at most), and 21 vacancies' formation energies by 0.03 eV on average (1.4% of their size, and 0.13 eV at most). Cells of twice the size moved 14 barriers by 0.09 eV on average (3.0% of their size, and 0.39 eV at most), and 12 vacancies' formation energies by 0.07 eV on average (2.3% of their size, and 0.29 eV at most). VASP in our DFT code's place moved 7 barriers by 0.01 eV on average (0.3% of their size, and 0.02 eV at most), and 4 vacancies' formation energies by 0.01 eV on average (0.3% of their size, and 0.02 eV at most). The search can miss a lower path or form. Of 53 routes that a test searched again, twice as hard and with other potentials, 4 ended with a saddle or a resting form over 0.1 eV lower, and 2 with one that much higher, by up to 23% of the barrier. ", "host": {"name": "ordered TiTaN₂", "structure": "rock salt with its two metals in the γ-LiFeO₂ order, as a model of the random alloy", "space_group": "I4_1/amd (141)", "r²SCAN lattice constants, Å": [4.319, 4.319, 8.647], "r²SCAN bulk modulus, GPa": 322, "supercell": "128 sites, at least 12.22 Å from their images", "formation energy, eV per atom": {"r²SCAN": -1.5, "PBEsol": -1.53, "RPBE": -1.12, "optB86b-vdW": -1.53}, "r²SCAN mean Bader charges, e": {"Ti": 1.74, "Ta": 2.06, "N": -1.9}}, "values": {"migration barrier, eV": {"r²SCAN": 0.98, "PBEsol": 0.61, "RPBE": 0.7, "optB86b-vdW": 0.64}, "solution energy, eV": {"r²SCAN": 6.14, "PBEsol": 6.51, "RPBE": 5.99, "optB86b-vdW": 6.21}, "highest saddle over the guest's own element, eV": {"r²SCAN": 7.11, "PBEsol": 7.12, "RPBE": 6.69, "optB86b-vdW": 6.85}, "directions": "That barrier is for travel along [1 0 0] or any equivalent.", "migration barrier in all three dimensions, eV": {"r²SCAN": 1.03, "PBEsol": 0.61, "RPBE": 0.81, "optB86b-vdW": 0.65}, "agreement": "r²SCAN, PBEsol, RPBE and optB86b-vdW put the migration barrier from 0.61 to 0.98 eV, a spread of 38% of r²SCAN's value."}, "rates": {"about": "Each is log₁₀ of a rate in s⁻¹, as ν exp(−E/kT) with that functional's energy. ν is 5.7 THz, the frequency in a sine-shaped well of the limiting hop's r²SCAN height, length and mass. That leaves out the entropy and the number of equivalent hops, which can add two or more decades, and an error of 0.1 eV is 0.75 decades at 400 °C.", "one interstitial's passages over the highest saddle": {"100 °C": {"r²SCAN": -0.4, "PBEsol": 4.5, "RPBE": 3.3, "optB86b-vdW": 4.2}, "400 °C": {"r²SCAN": 5.4, "PBEsol": 8.2, "RPBE": 7.5, "optB86b-vdW": 8.0}, "800 °C": {"r²SCAN": 8.2, "PBEsol": 9.9, "RPBE": 9.5, "optB86b-vdW": 9.8}}}, "the lowest form, in r²SCAN": {"form": "The guest lies off the sites, 1.04 Å from the nearest. Empty or shared site: Ti (1.0 Å from the guest). An atom of Ti (2.1 Å from the guest) lies off the sites, 1.95 Å from an atom of N.", "guest's nearest atoms' distances, Å": {"N": [1.91, 1.92, 1.95], "Ti": [2.07, 2.4], "Ta": [2.46, 2.46]}, "guest's Bader charge, e": 0.47, "guest's Bader volume, Å³": 9.3, "guest's moment, μB": 0.0, "relaxation volume, Å³": 18.1, "atoms around the guest (x y z from it, Å)": "N 0.53 -0.48 -1.78; N -1.80 -0.47 0.47; N 0.52 1.80 0.53; Ti 1.18 -1.19 1.21; Ti -1.64 -0.59 -1.66; Ta -1.65 1.70 0.65; Ta 0.67 1.69 -1.65; N -1.59 1.67 -1.62; Ta -1.41 -2.58 0.62; Ta 0.60 -2.59 -1.42; Ti 2.62 -0.58 -1.39; Ta -1.42 -0.60 2.60; Ti 0.60 1.47 2.61; Ta 2.64 1.45 0.60; N 0.71 -0.65 3.02; N 3.04 -0.68 0.70; N 0.72 -3.04 0.71"}, "the highest saddle, in r²SCAN": {"on a hop in which": "the guest moves 1.24 Å and an atom of Ti moves 1.12 Å", "guest's nearest atoms' distances, Å": {"N": [1.87, 1.88, 2.26, 2.26], "Ti": [1.93], "Ta": [2.38]}, "guest's Bader charge, e": 0.56, "guest's Bader volume, Å³": 8.9, "guest's moment, μB": 0.0, "relaxation volume, Å³": 16.9, "atoms around the guest (x y z from it, Å)": "N 0.00 -1.74 -0.67; N 0.00 0.74 1.72; Ti 0.00 1.38 -1.35; N -1.98 0.81 -0.72; N 1.98 0.81 -0.72; Ta 0.00 -1.66 1.71; Ti -2.11 0.62 1.46; Ti 2.12 0.62 1.46; Ta 2.15 -1.44 -0.60; Ta -2.15 -1.44 -0.60; N -2.17 -1.50 1.59; N 2.18 -1.51 1.59; Ti 0.00 -1.42 -2.76; N 0.00 0.66 -3.11; N 0.00 3.18 -0.62; Ta 0.00 2.93 1.55"}, "path": {"about": "Energies here are r²SCAN's with the quicker settings, over form A, which is the lowest with the final ones. These hops can be repeated without end, and each round advances the guest by 2.16 Å along [1 0 0] on average.", "forms": {"A": {"energy, eV": 0.0, "form": "The guest lies off the sites, 1.04 Å from the nearest. Empty or shared site: Ti (1.0 Å from the guest). An atom of Ti (2.1 Å from the guest) lies off the sites, 1.95 Å from an atom of N."}}, "hops": [{"from": "A", "to": "A", "in which": "the guest moves 1.33 Å", "top, eV": 0.78}, {"from": "A", "to": "A", "in which": "the guest moves 1.24 Å and an atom of Ti moves 1.12 Å", "top, eV": 0.94}]}, "run_times": ["r²SCAN relaxation of the perfect supercell, in our DFT code (128 atoms): 82 s on 16 vCPUs (AMD EPYC).", "r²SCAN single points at the full cutoff, on the fine mesh with a search for lower electronic states, and on the coarse mesh, in our DFT code (128 atoms): 733 s on 32 vCPUs (AMD EPYC).", "single points in PBEsol, RPBE, optB86b-vdW, in our DFT code (128 atoms): 118 s on 8 vCPUs (AMD EPYC).", "relaxations of a reference crystal or molecule in each functional, in our DFT code, 10 runs (1 to 8 atoms): 5 to 110 s each on 8 vCPUs (AMD EPYC).", "a search for forms and paths with the learned potential PET-OMat-S 1.0, which only proposes structures (129 atoms): 920 s on 8 vCPUs (Intel Xeon).", "a stretch of the search for the lowest path, which is many r²SCAN relaxations and elastic bands, in our DFT code (129 atoms): 443 s on one H100.", "r²SCAN single points at the full cutoff, on the fine mesh with a search for lower electronic states, and on the coarse mesh, in our DFT code, 4 runs (129 atoms): 35 to 45 s each on one H100.", "single points in PBEsol, RPBE, optB86b-vdW, in our DFT code (129 atoms): 30 s on one H100."]}